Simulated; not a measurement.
{"formula": "YPt3Ga4", "space_group": "P4/mmm", "property": "Bader charges", "method": {"name": "r²SCAN, with Bader's analysis of the density", "program": "our DFT code", "known_error": "In our tests on over 100 crystals, our DFT code's and VASP's mean charges of an element differed by 0.01 e in the median, and by about 0.3 e at most, in perchlorates, where our DFT code's match a calculation with all the electrons."}, "notes": ["Sites are numbered by element in the order of the structure's list, and are given only where an element's atoms differ by 0.05 e or more.", "A Bader charge is not an oxidation state: in a salt it's usually smaller, and in an alloy it also counts how the atoms share the space.", "Our own script averages the atoms' charges, and gives any maximum of the density on a bond between two like atoms of a non-metal or metalloid to those atoms.", "Electrons between the atoms, as in an electride, count as an atom's unless the density has a maximum there.", "The values leave out spin–orbit coupling."], "values": {"mean_charges_e": {"Y": 1.88, "Pt": -1.47, "Ga": 0.63}, "charges_of_unlike_sites_e": {"Pt1": -1.4, "Pt2": -1.5}, "mean_basin_volumes_Å3": {"Y": 15.7, "Pt": 24.8, "Ga": 13.8}}, "structure": {"cell": {"a": 4.066, "c": 8.796}, "sites": [["Y", "1a", 0, 0, 0], ["Pt", "1b", 0, 0, 0.5], ["Pt", "2h", 0.5, 0.5, 0.1509], ["Ga", "4i", 0, 0.5, 0.3233]], "relaxed_in": "r²SCAN", "starting_structure": "a guess, made by putting other elements into a known structure and scaling its cell"}, "ground_state": {"method": "r²SCAN", "program": "our DFT code", "energy_above_hull_meV_per_atom": 42, "magnetic_order": "none"}, "run_times": {"this_property": ["Our DFT code, r²SCAN single point with Bader charges (8 atoms, 576 k-points): 21 s on 4 vCPUs (AMD EPYC)."]}}